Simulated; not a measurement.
{"series": "On oxides, a metal atom takes 2 Cl and then 1 DME", "what_changes": "the surface", "about": "These values are gathered from the members' own records, and the series may have further members that aren't given here. A pair of members is compared in the methods that have both. The methods disagree on it if two put it in opposite orders, each by more than any stated margin, and it's otherwise too close to tell if one is within that margin. Signs are counted likewise. A percentage is null where the mean size is within the margin. Agreement between methods doesn't show that they're right.", "quantities": [{"quantity": "the energy to take up the last ligand, in eV", "methods_and_checks": ["A model of a step in thermal atomic layer etching. Materials and reagents are varied systematically, so this pair needn't be a known or workable etch. Each value is the energy of its equation's right side less the left, so a large positive one is a very unfavourable step. What isn't in square brackets is a gas. Each gas is the one written molecule, though some would condense or form dimers, as those of Al and Ga do strongly. Plane-wave PAW DFT, with no zero-point terms. Learned potentials proposed the structures, r²SCAN+rVV10 converged them, and any other method is a single point on those. RPBE has no dispersion term, so can put a state that dispersion binds, as it does a large adsorbed molecule, far too high. This sort of step hasn't been checked against measurements on surfaces. With two or more ligands on the atom, one search alone can miss a far lower form. "], "members": [{"member": "bare MgO(100)", "note": "[Mg with 2 Cl, 2 H] + DME → [Mg with 2 Cl and 1 DME, 2 H]. DME is 1,2-dimethoxyethane. By a learned potential, the surface with 2 Cl and 1 DME on its Mg atom and 2 H on its O atoms is metastable by about 0.5 eV.", "r²SCAN+rVV10": -1.31, "HSE06-D3(BJ)": -1.33, "rev-vdW-DF2": -1.08, "RPBE": 0.19, "ωB97M-V": -1.38}, {"member": "bare wurtzite ZnO(10-10)", "note": "[Zn with 2 Cl, 2 H] + DME → [Zn with 2 Cl and 1 DME, 2 H]. With 2 Cl, a ligand is mainly bonded to a neighbouring Zn atom. With 2 Cl and 1 DME, the Zn atom has moved 4.1 Å from its site, and is already partly removed. DME is 1,2-dimethoxyethane. By a learned potential, the surface with 2 Cl and 1 DME on its Zn atom and 2 H on its O atoms is metastable by about 0.5 eV.", "r²SCAN+rVV10": -1.42, "HSE06-D3(BJ)": -1.32, "rev-vdW-DF2": -1.21, "RPBE": -0.19, "ωB97M-V": -1.49}], "agreement": {"margin": 0.03, "all methods but RPBE": {"on_each_member's_sign": {"agree": 2, "disagree": 0}, "on_each_pair's_order": {"agree": 0, "disagree": 0, "too_close_to_tell": 1}}, "all methods": {"on_each_member's_sign": {"agree": 1, "disagree": 1}, "on_each_pair's_order": {"agree": 0, "disagree": 0, "too_close_to_tell": 1}}, "HSE06-D3(BJ) against r²SCAN+rVV10": {"on_each_member's_sign": {"agree": 2, "disagree": 0}, "on_each_pair's_order": {"agree": 0, "disagree": 0, "too_close_to_tell": 1}, "mean_difference": 0.04, "mean_absolute_difference_as_percent_of_the_mean_size": 4.4, "mean_absolute_difference_in_changes_between_members_as_percent_of_their_mean_size": 109.1}, "rev-vdW-DF2 against r²SCAN+rVV10": {"on_each_member's_sign": {"agree": 2, "disagree": 0}, "on_each_pair's_order": {"agree": 1, "disagree": 0}, "mean_difference": 0.22, "mean_absolute_difference_as_percent_of_the_mean_size": 16.1, "mean_absolute_difference_in_changes_between_members_as_percent_of_their_mean_size": 18.2}, "ωB97M-V against r²SCAN+rVV10": {"on_each_member's_sign": {"agree": 2, "disagree": 0}, "on_each_pair's_order": {"agree": 1, "disagree": 0}, "mean_difference": -0.07, "mean_absolute_difference_as_percent_of_the_mean_size": 5.1, "mean_absolute_difference_in_changes_between_members_as_percent_of_their_mean_size": 0.0}, "RPBE against r²SCAN+rVV10": {"on_each_member's_sign": {"agree": 1, "disagree": 1}, "on_each_pair's_order": {"agree": 1, "disagree": 0}, "mean_difference": 1.36, "mean_absolute_difference_as_percent_of_the_mean_size": 100.0, "mean_absolute_difference_in_changes_between_members_as_percent_of_their_mean_size": 245.5}}}, {"quantity": "the energy for the atom to leave with its ligands, in eV", "methods_and_checks": ["A model of a step in thermal atomic layer etching. Materials and reagents are varied systematically, so this pair needn't be a known or workable etch. Each value is the energy of its equation's right side less the left, so a large positive one is a very unfavourable step. What isn't in square brackets is a gas. Each gas is the one written molecule, though some would condense or form dimers, as those of Al and Ga do strongly. Plane-wave PAW DFT, with no zero-point terms. Learned potentials proposed the structures, r²SCAN+rVV10 converged them, and any other method is a single point on those. RPBE has no dispersion term, so can put a state that dispersion binds, as it does a large adsorbed molecule, far too high. This sort of step hasn't been checked against measurements on surfaces. With two or more ligands on the atom, one search alone can miss a far lower form. "], "members": [{"member": "bare MgO(100)", "note": "[Mg with 2 Cl and 1 DME, 2 H] → [vacancy, 2 H] + MgCl₂(DME). By a learned potential, the surface with 2 Cl and 1 DME on its Mg atom and 2 H on its O atoms is metastable by about 0.5 eV.", "r²SCAN+rVV10": 2.84, "HSE06-D3(BJ)": 3.37, "rev-vdW-DF2": 2.41, "RPBE": 0.73, "ωB97M-V": 2.83}, {"member": "bare wurtzite ZnO(10-10)", "note": "[Zn with 2 Cl and 1 DME, 2 H] → [vacancy, 2 H] + ZnCl₂(DME). With 2 Cl and 1 DME, the Zn atom has moved 4.1 Å from its site, and is already partly removed. By a learned potential, the surface with 2 Cl and 1 DME on its Zn atom and 2 H on its O atoms is metastable by about 0.5 eV.", "r²SCAN+rVV10": 3.33, "HSE06-D3(BJ)": 3.37, "rev-vdW-DF2": 2.81, "RPBE": 1.24, "ωB97M-V": 3.41}], "agreement": {"margin": 0.03, "all methods but RPBE": {"on_each_member's_sign": {"agree": 2, "disagree": 0}, "on_each_pair's_order": {"agree": 0, "disagree": 0, "too_close_to_tell": 1}}, "all methods": {"on_each_member's_sign": {"agree": 2, "disagree": 0}, "on_each_pair's_order": {"agree": 0, "disagree": 0, "too_close_to_tell": 1}}, "HSE06-D3(BJ) against r²SCAN+rVV10": {"on_each_member's_sign": {"agree": 2, "disagree": 0}, "on_each_pair's_order": {"agree": 0, "disagree": 0, "too_close_to_tell": 1}, "mean_difference": 0.285, "mean_absolute_difference_as_percent_of_the_mean_size": 9.2, "mean_absolute_difference_in_changes_between_members_as_percent_of_their_mean_size": 100.0}, "rev-vdW-DF2 against r²SCAN+rVV10": {"on_each_member's_sign": {"agree": 2, "disagree": 0}, "on_each_pair's_order": {"agree": 1, "disagree": 0}, "mean_difference": -0.475, "mean_absolute_difference_as_percent_of_the_mean_size": 15.4, "mean_absolute_difference_in_changes_between_members_as_percent_of_their_mean_size": 18.4}, "ωB97M-V against r²SCAN+rVV10": {"on_each_member's_sign": {"agree": 2, "disagree": 0}, "on_each_pair's_order": {"agree": 1, "disagree": 0}, "mean_difference": 0.035, "mean_absolute_difference_as_percent_of_the_mean_size": 1.5, "mean_absolute_difference_in_changes_between_members_as_percent_of_their_mean_size": 18.4}, "RPBE against r²SCAN+rVV10": {"on_each_member's_sign": {"agree": 2, "disagree": 0}, "on_each_pair's_order": {"agree": 1, "disagree": 0}, "mean_difference": -2.1, "mean_absolute_difference_as_percent_of_the_mean_size": 68.1, "mean_absolute_difference_in_changes_between_members_as_percent_of_their_mean_size": 4.1}}}, {"quantity": "the energy of the whole removal from this site, in eV", "methods_and_checks": ["A model of a step in thermal atomic layer etching. Materials and reagents are varied systematically, so this pair needn't be a known or workable etch. Each value is the energy of its equation's right side less the left, so a large positive one is a very unfavourable step. What isn't in square brackets is a gas. Each gas is the one written molecule, though some would condense or form dimers, as those of Al and Ga do strongly. Plane-wave PAW DFT, with no zero-point terms. Learned potentials proposed the structures, r²SCAN+rVV10 converged them, and any other method is a single point on those. RPBE has no dispersion term, so can put a state that dispersion binds, as it does a large adsorbed molecule, far too high. This sort of step hasn't been checked against measurements on surfaces. With two or more ligands on the atom, one search alone can miss a far lower form. "], "members": [{"member": "bare MgO(100)", "note": "[surface] + 2 HCl + DME → [vacancy, 2 H] + MgCl₂(DME).", "r²SCAN+rVV10": -0.84, "HSE06-D3(BJ)": -0.52, "rev-vdW-DF2": -0.65, "RPBE": -0.42, "ωB97M-V": -0.8}, {"member": "bare wurtzite ZnO(10-10)", "note": "[surface] + 2 HCl + DME → [vacancy, 2 H] + ZnCl₂(DME).", "r²SCAN+rVV10": -2.33, "HSE06-D3(BJ)": -2.21, "rev-vdW-DF2": -2.17, "RPBE": -2.01, "ωB97M-V": -2.39}], "agreement": {"margin": 0.03, "all methods but RPBE": {"on_each_member's_sign": {"agree": 2, "disagree": 0}, "on_each_pair's_order": {"agree": 1, "disagree": 0}}, "all methods": {"on_each_member's_sign": {"agree": 2, "disagree": 0}, "on_each_pair's_order": {"agree": 1, "disagree": 0}}, "HSE06-D3(BJ) against r²SCAN+rVV10": {"on_each_member's_sign": {"agree": 2, "disagree": 0}, "on_each_pair's_order": {"agree": 1, "disagree": 0}, "mean_difference": 0.22, "mean_absolute_difference_as_percent_of_the_mean_size": 13.9, "mean_absolute_difference_in_changes_between_members_as_percent_of_their_mean_size": 13.4}, "rev-vdW-DF2 against r²SCAN+rVV10": {"on_each_member's_sign": {"agree": 2, "disagree": 0}, "on_each_pair's_order": {"agree": 1, "disagree": 0}, "mean_difference": 0.175, "mean_absolute_difference_as_percent_of_the_mean_size": 11.0, "mean_absolute_difference_in_changes_between_members_as_percent_of_their_mean_size": 2.0}, "ωB97M-V against r²SCAN+rVV10": {"on_each_member's_sign": {"agree": 2, "disagree": 0}, "on_each_pair's_order": {"agree": 1, "disagree": 0}, "mean_difference": -0.01, "mean_absolute_difference_as_percent_of_the_mean_size": 3.2, "mean_absolute_difference_in_changes_between_members_as_percent_of_their_mean_size": 6.7}, "RPBE against r²SCAN+rVV10": {"on_each_member's_sign": {"agree": 2, "disagree": 0}, "on_each_pair's_order": {"agree": 1, "disagree": 0}, "mean_difference": 0.37, "mean_absolute_difference_as_percent_of_the_mean_size": 23.3, "mean_absolute_difference_in_changes_between_members_as_percent_of_their_mean_size": 6.7}}}, {"quantity": "the energy of the whole removal from the bulk crystal, in eV", "methods_and_checks": ["A model of a step in thermal atomic layer etching. Materials and reagents are varied systematically, so this pair needn't be a known or workable etch. Each value is the energy of its equation's right side less the left, so a large positive one is a very unfavourable step. What isn't in square brackets is a gas. Each gas is the one written molecule, though some would condense or form dimers, as those of Al and Ga do strongly. Plane-wave PAW DFT, with no zero-point terms. Learned potentials proposed the structures, r²SCAN+rVV10 converged them, and any other method is a single point on those. RPBE has no dispersion term, so can put a state that dispersion binds, as it does a large adsorbed molecule, far too high. This sort of step hasn't been checked against measurements on surfaces. With two or more ligands on the atom, one search alone can miss a far lower form. "], "members": [{"member": "bare MgO(100)", "note": "[Mg's share of the crystal] + 2 HCl + DME → MgCl₂(DME) + H₂O. It doesn't depend on the face.", "r²SCAN+rVV10": -0.39, "HSE06-D3(BJ)": -0.16, "rev-vdW-DF2": -0.39, "RPBE": -0.64, "ωB97M-V": -0.41}, {"member": "bare wurtzite ZnO(10-10)", "note": "[Zn's share of the crystal] + 2 HCl + DME → ZnCl₂(DME) + H₂O. It doesn't depend on the face.", "r²SCAN+rVV10": -1.08, "HSE06-D3(BJ)": -1.06, "rev-vdW-DF2": -1.07, "RPBE": -1.25, "ωB97M-V": -1.13}], "agreement": {"margin": 0.03, "all methods but RPBE": {"on_each_member's_sign": {"agree": 2, "disagree": 0}, "on_each_pair's_order": {"agree": 1, "disagree": 0}}, "all methods": {"on_each_member's_sign": {"agree": 2, "disagree": 0}, "on_each_pair's_order": {"agree": 1, "disagree": 0}}, "HSE06-D3(BJ) against r²SCAN+rVV10": {"on_each_member's_sign": {"agree": 2, "disagree": 0}, "on_each_pair's_order": {"agree": 1, "disagree": 0}, "mean_difference": 0.125, "mean_absolute_difference_as_percent_of_the_mean_size": 17.0, "mean_absolute_difference_in_changes_between_members_as_percent_of_their_mean_size": 30.4}, "rev-vdW-DF2 against r²SCAN+rVV10": {"on_each_member's_sign": {"agree": 2, "disagree": 0}, "on_each_pair's_order": {"agree": 1, "disagree": 0}, "mean_difference": 0.005, "mean_absolute_difference_as_percent_of_the_mean_size": 0.7, "mean_absolute_difference_in_changes_between_members_as_percent_of_their_mean_size": 1.4}, "ωB97M-V against r²SCAN+rVV10": {"on_each_member's_sign": {"agree": 2, "disagree": 0}, "on_each_pair's_order": {"agree": 1, "disagree": 0}, "mean_difference": -0.035, "mean_absolute_difference_as_percent_of_the_mean_size": 4.8, "mean_absolute_difference_in_changes_between_members_as_percent_of_their_mean_size": 4.3}, "RPBE against r²SCAN+rVV10": {"on_each_member's_sign": {"agree": 2, "disagree": 0}, "on_each_pair's_order": {"agree": 1, "disagree": 0}, "mean_difference": -0.21, "mean_absolute_difference_as_percent_of_the_mean_size": 28.6, "mean_absolute_difference_in_changes_between_members_as_percent_of_their_mean_size": 11.6}}}]}